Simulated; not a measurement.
{"material": "P6₃/mmc WB₂(0001) on Cmcm Sr₃Sn₂O₇(001)", "family": "metals on semiconductors and insulators", "design": {"substrate": "Sr3Sn2O7", "film": "WB2", "fit": 1}, "method": "One abrupt interface between two stoichiometric slabs in vacuum, at 0 K, with the film strained to the substrate. Indices are on the axes of each space group's standard setting. Each crystal was relaxed beforehand in r²SCAN+rVV10 in VASP. The learned potential PET-MAD ranked its faces and endings, and with D3 chose the arrangement, and but for magnetic metals and some other magnets set the film's thinning and inner displacements and each slab's far face, which DFT holds as they are. r²SCAN+rVV10 in our DFT code (PAW, 480 eV, dipole correction) relaxed up to 6 Å on each side of the interface, and the same atoms of each slab alone, for up to three pairs of endings. The values are those of the pair with the highest work of separation less the cost of its two cuts, which is the potential's less what the bare slabs gain in DFT. Band edges are those of the unstrained bulk crystals in HSE06, plus any spin–orbit shift from r²SCAN in VASP, lined up by the atoms' potentials in each slab's middle, and followed to the interface along any field there.", "check_against_measurements": {"summary": "The barriers were compared with published measurements on 249 pairs, whatever face was measured and with a pair's two barriers related by its measured gap, and were 0.45 eV off for electrons and 0.53 for holes (root mean square), with the largest misses on wide gaps. Their differences between two substrates under one metal beat predicting none, though for electrons only narrowly without the gaps of over 5 eV, but those between two metals on one substrate didn't: they were 0.44 eV off against 0.38, though 70% of those measured at 0.2 eV or more had the right sign. The works were compared with those of 62 pairs, mostly from liquid drops on ceramics or glass and then raised by 28% (the median by which the solid metals' calculated surface energies exceed their liquids' measured surface tensions), and were 0.76 J/m² too high on average, most of all on nitrides, SiC and diamond, and their differences were worse than predicting none (1.04 against 0.54 J/m²). The dipole is unchecked. Where two metals' barriers were calculated to differ by 0.65 eV or more, the measured difference was typically a third of that, so a ranking of metals is the calculation's, and may not hold in real contacts. The 25 electron barriers that were calculated at 0.6 eV or less, with 1.5 eV or more for holes, were 0.5 eV too low on average. About a fifth of the library was added after this comparison: most of its magnets, ordered alloys and semimetals, every crystal of over 24 atoms, and those with Pr, Nd or a noble gas. Eleven electron barriers with those metals, seven of them Cr's, were then 0.77 eV off, or 0.43 without Cr on BN, which was 2.2 eV too low. Three more were stopped unfinished.", "properties": {"electron barrier": {"bar": "missed, with an error in a change of substrate of 0.63 eV, against a bar of 0.40 and 1.31 for predicting no change", "least_change_taken_as_resolved": "0.65 eV"}, "hole barrier": {"bar": "missed, with an error in a change of substrate of 0.80 eV, against a bar of 0.40 and 1.71 for predicting no change", "least_change_taken_as_resolved": "0.8 eV"}}, "failed": {"a barrier's change between two metals on one substrate": "an error of 0.44 eV, against a bar of 0.40 and 0.38 for predicting no change", "work of separation": "an error in a change of 1.04 J/m², against a bar of 0.45 and 0.54 for predicting no change"}}, "known_limit": "Against measurements of liquid metals on crystals with a gap, this method's works of separation did worse than predicting no change. They are those of ideal, clean faces, and can be many times the measured ones, above all on diamond, SiC and nitrides. Our DFT code often warns that a k-mesh, which is shifted off Γ, lacks the crystal's symmetry. For 107 bulk crystals with that warning, the HSE06 gaps were within 0.1 eV of VASP's. Its effect on the slabs is untested.", "warnings": ["Nothing tests how far the two crystals would react in time, or whether this interface could be grown. Other faces, endings or oxygen contents can give very different values."], "caution": "Some of these results are doubtful; see the notes after them.", "substrate": {"formula": "Sr3Sn2O7", "space_group": "Cmcm", "lattice_lengths_A": [20.533, 5.791, 5.709], "face": "(001)", "cells_in_the_ending": 1, "outer_planes_before_relaxing": "O₂, Sr₃Sn₂O₃ at 1.4 Å, O₄ at 2.9 Å (the cut goes through a plane of O₄, and leaves it partly filled, with O₂)", "on_the_relaxed_bare_face": "each element's outermost atom lies at a depth of 0.0 Å for O, 0.8 Å for Sr and 1.0 Å for Sn", "hse06_gap_eV": 4.13, "r2scan_rvv10_gap_without_spin_orbit_coupling_eV": 3.16, "spin_orbit_coupling_included": true, "bare_ionisation_energy_eV": 7.42, "bare_electron_affinity_eV": 3.29}, "film": {"formula": "WB2", "space_group": "P6_3/mmc", "lattice_lengths_A": [3.006, 3.006, 13.93], "face": "(0001)", "cells_in_the_ending": 1, "outer_planes_before_relaxing": "W, B at 1.6 Å, B at 2.2 Å", "on_the_relaxed_bare_face": "each element's outermost atom lies at a depth of 0.0 Å for W and 1.5 Å for B", "note": "The lattice lengths are the unstrained crystal's, and the bare levels the strained film's.", "bare_work_function_eV": 4.96}, "fit": "8 cells of WB₂(0001) on 1 of Sr₃Sn₂O₇(001), with [11-20] along [010], in 59.5 Å² and 180 atoms; the film is strained by −1.4% and −3.7% in the plane and +1.6% along its normal", "values": {"electron_barrier_eV": 0.35, "hole_barrier_eV": 3.78, "work_of_separation_J_per_m2": 2.8, "shortest_distance_across_A": 2.09, "interface_dipole_eV": 1.33}, "standard_errors": {}, "definitions": {"electron_barrier_eV": "The substrate's conduction edge less the Fermi level.", "hole_barrier_eV": "The Fermi level less the substrate's valence edge.", "work_of_separation_J_per_m2": "The energy to part the interface into two relaxed slabs, with the film still strained.", "shortest_distance_across_A": "The shortest distance between an atom of the substrate and one of the film.", "interface_dipole_eV": "How far joining raises the film's levels against the substrate's, from where a common vacuum level puts them."}, "search": ["the learned potential PET-MAD, with D3's dispersion, relaxed 32 placings of 2 pairs of endings, and has a work of separation of 3.36 J/m² for this one", "Sr₃Sn₂O₇ ends, before relaxing and in one cell of its face, in O₂, Sr₃Sn₂O₃ at 1.4 Å, O₄ at 2.9 Å (the cut goes through a plane of O₄, and leaves it partly filled, with O₂)", "WB₂ ends, before relaxing and in one cell of its face, in W, B at 1.6 Å, B at 2.2 Å"], "other_endings": [], "bonding": "shortest distance across 2.09 Å (W–O, the film's atom first); contacts within 1.17 times their covalent radii and 0.7 Å of both atoms' shortest: W–O 11.8 per nm² at 2.09–2.16 Å, W–Sr 3.4 per nm² at 3.36–3.39 Å", "structure": {"cell_A": [[5.791, 0.0, 0.0], [-2.895, 10.266, 0.0], [0.0, 0.0, 48.0]], "symbols": "O O Sr Sr Sr Sn Sn O O O O O O O Sr Sr Sr Sn Sn O O O O O O O Sr Sr Sr Sn Sn O O O O O O O Sr Sr Sr Sn Sn O O O O O O O Sr Sr Sr Sn Sn O O O O O O O Sr Sr Sr Sn Sn O O O O O O O Sr Sr Sr Sn Sn O O O O O B B W B B W B B W B B W B B W B B W B B W B B W B B W B B W B B W B B W B B W B B W B B W B B W B B W B B W B B W B B W B B W B B W B B W B B W B B W B B W B B W B B W B B W B B W B B W B B W", "substrate_atoms": 84, "positions_from_the_learned_potential_A": [[-0.37, 2.03, 7.29], [2.52, 8.23, 7.29], [4.35, 0.0, 8.24], [4.29, 3.87, 8.41], [1.39, 6.4, 8.41], [1.29, 1.95, 8.34], [-1.6, 8.32, 8.34], [-1.02, 10.26, 7.92], [1.62, 3.96, 8.45], [-1.28, 6.3, 8.45], [3.11, 8.6, 10.01], [0.21, 1.66, 10.01], [3.04, 1.95, 9.57], [0.15, 8.31, 9.57], [-1.4, 10.27, 11.36], [-1.48, 6.48, 11.16], [1.41, 3.78, 11.17], [1.46, 8.29, 11.19], [4.35, 1.97, 11.19], [1.09, 10.27, 11.41], [1.69, 6.25, 11.07], [4.59, 4.01, 11.07], [-0.0, 1.73, 12.65], [2.9, 8.54, 12.65], [-0.0, 8.0, 12.65], [2.9, 2.26, 12.65], [4.36, 0.0, 14.07], [4.41, 3.84, 14.07], [1.51, 6.43, 14.07], [1.45, 2.02, 14.07], [-1.44, 8.25, 14.07], [1.83, 0.0, 14.07], [1.14, 4.05, 14.07], [4.03, 6.22, 14.07], [2.9, 8.54, 15.5], [-0.0, 1.73, 15.5], [2.9, 2.26, 15.5], [-0.0, 8.0, 15.5], [1.43, 0.0, 16.93], [-1.51, 6.43, 16.93], [1.39, 3.84, 16.93], [1.44, 8.25, 16.93], [4.34, 2.02, 16.93], [3.96, 0.0, 16.93], [1.76, 6.22, 16.93], [-1.14, 4.05, 16.93], [-0.0, 1.73, 18.36], [2.9, 8.54, 18.36], [-0.0, 8.0, 18.36], [2.9, 2.26, 18.36], [4.36, 0.0, 19.78], [4.41, 3.84, 19.78], [1.51, 6.43, 19.78], [1.45, 2.02, 19.78], [-1.44, 8.25, 19.78], [1.83, 0.0, 19.78], [1.14, 4.05, 19.78], [4.03, 6.22, 19.78], [2.9, 8.54, 21.21], [-0.0, 1.73, 21.21], [2.9, 2.26, 21.21], [-0.0, 8.0, 21.21], [-1.48, 10.27, 22.62], [-1.51, 6.43, 22.54], [1.38, 3.84, 22.53], [1.44, 8.26, 22.62], [4.34, 2.01, 22.61], [3.98, 0.0, 22.57], [1.68, 6.26, 22.61], [4.58, 4.02, 22.6], [0.01, 1.7, 24.15], [2.9, 8.57, 24.17], [-0.01, 8.27, 24.19], [2.88, 2.01, 24.17], [4.21, 0.01, 25.14], [4.43, 3.85, 25.19], [1.54, 6.42, 25.21], [1.42, 2.28, 25.63], [-1.47, 7.99, 25.65], [1.55, 0.04, 26.13], [1.14, 4.17, 24.93], [4.04, 6.11, 24.95], [4.31, 1.71, 26.95], [1.43, 8.63, 26.99], [1.42, 1.76, 40.7], [1.42, 3.46, 40.71], [-0.03, 2.61, 39.09], [1.42, 3.48, 37.49], [-0.03, 2.61, 36.84], [1.42, 3.48, 35.28], [1.42, 1.77, 33.64], [-0.03, 2.63, 33.64], [1.42, 3.48, 32.01], [-0.03, 2.61, 30.42], [1.42, 3.48, 29.81], [-0.03, 2.61, 28.23], [2.87, 4.33, 40.7], [2.87, 6.03, 40.71], [1.42, 5.18, 39.09], [2.87, 6.05, 37.49], [1.42, 5.18, 36.84], [2.87, 6.05, 35.28], [2.87, 4.34, 33.64], [1.42, 5.2, 33.64], [2.86, 6.05, 32.02], [1.41, 5.19, 30.44], [2.85, 6.06, 29.79], [1.39, 5.12, 28.3], [4.32, 1.76, 40.7], [4.31, 3.46, 40.71], [2.87, 2.61, 39.09], [4.31, 3.48, 37.49], [2.87, 2.61, 36.84], [4.31, 3.48, 35.28], [4.31, 1.77, 33.64], [2.87, 2.63, 33.64], [4.31, 3.48, 32.01], [2.86, 2.61, 30.42], [4.32, 3.48, 29.77], [2.88, 2.64, 28.23], [-0.03, 4.33, 40.7], [-0.03, 6.03, 40.71], [4.32, 5.18, 39.09], [-0.03, 6.05, 37.49], [4.31, 5.18, 36.84], [-0.03, 6.05, 35.28], [-0.03, 4.34, 33.64], [4.31, 5.2, 33.64], [-0.03, 6.05, 32.02], [4.31, 5.18, 30.43], [-0.03, 6.06, 29.79], [4.28, 5.22, 28.29], [1.42, 6.89, 40.7], [1.42, 8.59, 40.71], [-0.03, 7.75, 39.09], [1.42, 8.62, 37.49], [-0.03, 7.74, 36.84], [1.42, 8.61, 35.28], [1.42, 6.9, 33.64], [-0.03, 7.76, 33.64], [1.42, 8.61, 32.01], [-0.03, 7.75, 30.43], [1.42, 8.59, 29.81], [-0.02, 7.73, 28.24], [-1.48, 6.89, 40.7], [-1.48, 8.59, 40.71], [2.87, 7.75, 39.09], [-1.48, 8.62, 37.49], [2.87, 7.74, 36.84], [-1.48, 8.61, 35.28], [-1.48, 6.9, 33.64], [2.87, 7.76, 33.64], [-1.48, 8.62, 32.0], [2.87, 7.75, 30.44], [-1.47, 8.64, 29.75], [2.86, 7.75, 28.25], [-0.03, 9.46, 40.7], [2.87, 0.89, 40.71], [1.42, 0.05, 39.09], [2.87, 0.92, 37.49], [1.42, 0.04, 36.84], [2.87, 0.92, 35.28], [-0.03, 9.47, 33.64], [1.42, 0.06, 33.64], [2.87, 0.91, 32.0], [1.43, 0.04, 30.41], [2.85, 0.9, 29.75], [1.44, 0.04, 28.1], [2.87, 9.46, 40.7], [-0.03, 0.89, 40.71], [4.32, 0.05, 39.09], [-0.03, 0.92, 37.49], [4.31, 0.04, 36.84], [-0.03, 0.92, 35.28], [2.87, 9.47, 33.64], [4.31, 0.06, 33.64], [-0.02, 0.91, 32.0], [4.32, 0.04, 30.44], [0.01, 0.9, 29.76], [4.35, 0.05, 28.3]], "relaxed_positions_A": [[-0.37, 2.03, 7.29], [2.52, 8.23, 7.29], [4.35, 0.0, 8.24], [4.29, 3.87, 8.41], [1.39, 6.4, 8.41], [1.29, 1.95, 8.34], [-1.6, 8.32, 8.34], [-1.02, 10.26, 7.92], [1.62, 3.96, 8.45], [-1.28, 6.3, 8.45], [3.11, 8.6, 10.01], [0.21, 1.66, 10.01], [3.04, 1.95, 9.57], [0.15, 8.31, 9.57], [-1.4, 10.27, 11.36], [-1.48, 6.48, 11.16], [1.41, 3.78, 11.17], [1.46, 8.29, 11.19], [4.35, 1.97, 11.19], [1.09, 10.27, 11.41], [1.69, 6.25, 11.07], [4.59, 4.01, 11.07], [0.0, 1.73, 12.65], [2.9, 8.54, 12.65], [0.0, 8.0, 12.65], [2.9, 2.26, 12.65], [4.36, 0.0, 14.07], [4.41, 3.84, 14.07], [1.51, 6.43, 14.07], [1.45, 2.02, 14.07], [-1.44, 8.25, 14.07], [1.83, 0.0, 14.07], [1.14, 4.05, 14.07], [4.03, 6.22, 14.07], [2.9, 8.54, 15.5], [0.0, 1.73, 15.5], [2.9, 2.26, 15.5], [0.0, 8.0, 15.5], [1.43, 0.0, 16.93], [-1.51, 6.43, 16.93], [1.39, 3.84, 16.93], [1.44, 8.25, 16.93], [4.34, 2.02, 16.93], [3.96, 0.0, 16.93], [1.76, 6.22, 16.93], [-1.14, 4.05, 16.93], [0.0, 1.73, 18.36], [2.9, 8.54, 18.36], [0.0, 8.0, 18.36], [2.9, 2.26, 18.36], [4.36, 0.0, 19.78], [4.41, 3.84, 19.78], [1.51, 6.43, 19.78], [1.45, 2.02, 19.78], [-1.44, 8.25, 19.78], [1.83, 0.0, 19.78], [1.14, 4.05, 19.78], [4.03, 6.22, 19.78], [2.9, 8.54, 21.21], [0.0, 1.73, 21.21], [2.9, 2.26, 21.21], [0.0, 8.0, 21.21], [-1.48, 10.27, 22.66], [-1.52, 6.44, 22.58], [1.38, 3.82, 22.58], [1.44, 8.26, 22.63], [4.34, 2.01, 22.62], [3.98, -0.0, 22.54], [1.69, 6.25, 22.59], [4.58, 4.02, 22.58], [-0.01, 1.69, 24.12], [2.89, 8.57, 24.13], [-0.01, 8.25, 24.15], [2.87, 2.01, 24.13], [4.19, 0.0, 25.15], [4.41, 3.85, 25.22], [1.52, 6.4, 25.23], [1.41, 2.22, 25.64], [-1.48, 8.05, 25.65], [1.59, 0.02, 26.04], [1.11, 4.14, 24.95], [4.01, 6.13, 24.97], [4.32, 1.72, 26.93], [1.44, 8.62, 27.02], [1.43, 1.77, 40.76], [1.43, 3.47, 40.77], [-0.02, 2.62, 39.15], [1.43, 3.49, 37.54], [-0.02, 2.62, 36.9], [1.42, 3.49, 35.33], [1.43, 1.78, 33.69], [-0.02, 2.64, 33.69], [1.43, 3.48, 32.04], [-0.02, 2.62, 30.43], [1.42, 3.48, 29.84], [-0.04, 2.59, 28.27], [2.87, 4.34, 40.76], [2.87, 6.04, 40.77], [1.43, 5.19, 39.15], [2.87, 6.06, 37.54], [1.42, 5.19, 36.9], [2.87, 6.06, 35.33], [2.87, 4.35, 33.69], [1.43, 5.21, 33.69], [2.87, 6.07, 32.06], [1.42, 5.18, 30.44], [2.85, 6.06, 29.82], [1.41, 5.1, 28.33], [4.32, 1.77, 40.76], [4.32, 3.47, 40.77], [2.88, 2.62, 39.15], [4.32, 3.49, 37.54], [2.87, 2.62, 36.9], [4.32, 3.49, 35.33], [4.32, 1.78, 33.69], [2.87, 2.64, 33.69], [4.32, 3.48, 32.04], [2.87, 2.62, 30.42], [4.32, 3.5, 29.8], [2.89, 2.61, 28.25], [-0.02, 4.34, 40.76], [-0.02, 6.04, 40.77], [4.32, 5.19, 39.15], [-0.02, 6.06, 37.54], [4.32, 5.19, 36.9], [-0.02, 6.06, 35.33], [-0.02, 4.35, 33.69], [4.32, 5.21, 33.69], [-0.03, 6.06, 32.06], [4.32, 5.19, 30.43], [-0.02, 6.06, 29.82], [4.31, 5.26, 28.31], [1.43, 6.9, 40.76], [1.43, 8.6, 40.77], [-0.02, 7.76, 39.15], [1.43, 8.62, 37.54], [-0.02, 7.75, 36.9], [1.42, 8.62, 35.33], [1.43, 6.91, 33.69], [-0.02, 7.77, 33.69], [1.43, 8.62, 32.04], [-0.03, 7.75, 30.43], [1.43, 8.6, 29.84], [-0.01, 7.75, 28.28], [-1.47, 6.9, 40.76], [-1.47, 8.6, 40.77], [2.88, 7.76, 39.15], [-1.47, 8.62, 37.54], [2.87, 7.75, 36.9], [-1.47, 8.62, 35.33], [-1.47, 6.91, 33.69], [2.87, 7.77, 33.69], [-1.47, 8.62, 32.06], [2.88, 7.75, 30.44], [-1.46, 8.63, 29.79], [2.86, 7.76, 28.29], [-0.02, 9.47, 40.76], [2.87, 0.9, 40.77], [1.43, 0.06, 39.15], [2.87, 0.92, 37.54], [1.42, 0.05, 36.9], [2.87, 0.92, 35.33], [-0.02, 9.48, 33.69], [1.43, 0.07, 33.69], [2.87, 0.93, 32.04], [1.43, 0.04, 30.4], [2.86, 0.91, 29.79], [1.44, 0.03, 28.17], [2.87, 9.47, 40.76], [-0.02, 0.9, 40.77], [4.32, 0.06, 39.15], [-0.02, 0.92, 37.54], [4.32, 0.05, 36.9], [-0.02, 0.92, 35.33], [2.87, 9.48, 33.69], [4.32, 0.07, 33.69], [-0.02, 0.93, 32.04], [4.33, 0.05, 30.45], [0.01, 0.91, 29.8], [4.34, 0.07, 28.33]], "largest_force_eV_per_A": 0.043}, "notes_on_the_results": {"warnings": ["The slab of Sr₃Sn₂O₇ carries a field, by which its levels are put 0.13 eV lower at the interface than in its middle. The values are less sure for that.", "Sr₃Sn₂O₇'s bare levels, and so the dipole, are those of its partly filled plane, and may be far from a real surface's. So may the line-up, where the crystals hardly bond.", "The joined cell has rearranged, moving an atom of O in Sr₃Sn₂O₇ by 1.6 Å, and another search could end elsewhere.", "The crystals have begun to react or mix, and the values include that. These atoms have lost at least half of their shortest bonds to their own crystal, and are bonded to the other: 2 O of Sr₃Sn₂O₇ (from Sn to W)."]}, "run_times": ["structure search with the learned potential PET-MAD and D3 (180 atoms): 417 s on 16 vCPUs (AMD EPYC).", "r²SCAN+rVV10 potentials and edges of a bulk crystal in our DFT code (24 atoms): 11 s on 16 vCPUs (AMD EPYC).", "HSE06 band edges of a bulk crystal in our DFT code (24 atoms): 8 s on 60 vCPUs (AMD EPYC).", "r²SCAN+rVV10 relaxation of a slab in our DFT code, 3 runs (84 to 180 atoms): 68 to 472 s each on 16 vCPUs (AMD EPYC).", "r²SCAN+rVV10 single point of a slab in our DFT code (180 atoms): 200 s on 60 vCPUs (AMD EPYC).", "r²SCAN+rVV10 single point of a slab in our DFT code, 2 runs (84 to 96 atoms): 93 to 100 s each on 16 vCPUs (AMD EPYC, Intel Xeon)."]}